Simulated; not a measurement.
{"series": "Selective deposition: Ru(tmm)(CO)₃ [tricarbonyl(trimethylenemethane)ruthenium] on a layer of Hacac [acetylacetone (enol)] on each surface", "what_changes": "the surface", "about": "These values are gathered from the members' own records, and the series may have further members that aren't given here. A pair of members is compared in the methods that have both. The methods disagree on it if two put it in opposite orders, each by more than any stated margin, and it's otherwise too close to tell if one is within that margin. Signs are counted likewise. A percentage is null where the mean size is within the margin. Agreement between methods doesn't show that they're right.", "quantities": [{"quantity": "the whole precursor's adsorption energy on the full layer, in eV", "methods_and_checks": ["Plane-wave PAW DFT on slabs in the DFT code. Learned potentials proposed the structures, r²SCAN+rVV10 converged them, and any other method is a single point on those. Energies have no zero-point terms. Each member has the fastest of its searched reactions, by transition-state theory at 250 °C and 10 Pa, so the sort can change along the series. A product can fall back until its by-product leaves, or until a further step uses it up, which is assumed to take a second. An H atom that splits off an arriving molecule on a metal is assumed not to return. The layer is one packing in a small periodic cell, on an ideal slab, and a missing molecule repeats in every cell. A real layer has a range of gaps, and boundaries and dirt, and can spread aside to make room. A co-reactant can also change it, as by hydrolysing a silane's remaining ligands. So these numbers don't say whether a real film grows. No barrier in a layer has been checked against a measurement. Forty cases on layers were searched again, from another seed and with twice the effort. In r²SCAN+rVV10, 76 bound states moved by 0.06 eV on average (5% of the binding), and three were lower by 0.2 to 0.9 eV. 126 reactions' tops moved by 0.15 eV (13% of their mean distance from the gas's level): 12 were lower by 0.2 to 1.3 eV, and 14 higher by 0.2 to 1.0. So the fastest rate at 250 °C moved over a hundredfold on 17 of 75 faces. Both searches share their potentials and their rules for sites, and can miss the same path. These are calculated steps on ideal slabs, and no forecast of whether or where a film grows, even where the methods agree. A rule that we built on such steps called 22 of 50 published cases of selective deposition rightly (44%), where always saying “no selectivity” gets 25."], "members": [{"member": "Cu₂O(100) with 5.6 bridging OH per nm² (a model of copper's native oxide)", "r²SCAN+rVV10": -0.42, "rev-vdW-DF2": -0.35, "optB88-vdW": -0.56, "HSE06-D3(BJ)": -0.44}, {"member": "a disordered RuO₂ layer on Ru(0001), with 3.8 OH per nm² (a model of ruthenium's native oxide)", "r²SCAN+rVV10": -0.99, "rev-vdW-DF2": -0.83, "optB88-vdW": -1.16}, {"member": "amorphous Al₂O₃ with 7.2 OH per nm²", "r²SCAN+rVV10": -0.57, "rev-vdW-DF2": -0.5, "optB88-vdW": -0.73, "HSE06-D3(BJ)": -0.58, "ωB97M-V": -0.65}, {"member": "amorphous HfO₂ with 6.7 OH per nm²", "r²SCAN+rVV10": -0.55, "rev-vdW-DF2": -0.47, "optB88-vdW": -0.72, "HSE06-D3(BJ)": -0.58, "ωB97M-V": -0.61}, {"member": "amorphous Si₃N₄ with 4.3 NH₂ and 4.3 NH per nm²", "r²SCAN+rVV10": -0.48, "rev-vdW-DF2": -0.42, "optB88-vdW": -0.64, "HSE06-D3(BJ)": -0.5, "ωB97M-V": -0.53}, {"member": "amorphous Ta₂O₅ with 4.7 OH per nm²", "r²SCAN+rVV10": -0.72, "rev-vdW-DF2": -0.63, "optB88-vdW": -0.89, "HSE06-D3(BJ)": -0.74, "ωB97M-V": -0.77}, {"member": "amorphous TiO₂ with 4.1 OH per nm²", "r²SCAN+rVV10": -0.84, "rev-vdW-DF2": -0.7, "optB88-vdW": -1.04, "HSE06-D3(BJ)": -0.93, "ωB97M-V": -0.88}, {"member": "bare C54-TiSi₂(001)", "r²SCAN+rVV10": -0.49, "rev-vdW-DF2": -0.42, "optB88-vdW": -0.64}, {"member": "bare Co(0001)", "r²SCAN+rVV10": -0.54, "rev-vdW-DF2": -0.44, "optB88-vdW": -0.63}, {"member": "bare Cu(111)", "note": "It binds more strongly beyond a barrier to its entry.", "r²SCAN+rVV10": -0.4, "rev-vdW-DF2": -0.31, "optB88-vdW": -0.5}, {"member": "bare Mo(110)", "r²SCAN+rVV10": -0.54, "rev-vdW-DF2": -0.45, "optB88-vdW": -0.66}, {"member": "bare Pt(111)", "rev-vdW-DF2": -0.57, "optB88-vdW": -0.8}, {"member": "bare W(110)", "r²SCAN+rVV10": -0.49, "rev-vdW-DF2": -0.4, "optB88-vdW": -0.58}, {"member": "hydroxylated monoclinic ZrO₂(-111), with 4.5 bridging OH per nm²", "r²SCAN+rVV10": -0.47, "rev-vdW-DF2": -0.42, "optB88-vdW": -0.62, "HSE06-D3(BJ)": -0.5, "ωB97M-V": -0.52}, {"member": "wurtzite CoO(0001) with 5.7 bridging OH per nm² (a model of cobalt's native oxide)", "note": "On the cobalt oxide, rev-vdW-DF2 and optB88-vdW nearly close the slab's gap (to 0.1 and 0.2 eV, against 0.9 in r²SCAN+rVV10 and 2.6 in HSE06-D3(BJ)), so their values there deserve less trust. For two layers' loss by heat they put the products 0.4 to 1.1 eV (18 to 36%) below r²SCAN+rVV10's, where HSE06-D3(BJ) put them 0.3 eV above.", "r²SCAN+rVV10": -0.59, "rev-vdW-DF2": -0.51, "optB88-vdW": -0.75, "HSE06-D3(BJ)": -0.53}]}, {"quantity": "the energy of the fastest reaction's top on the full layer, from the reactants, in eV", "methods_and_checks": ["Plane-wave PAW DFT on slabs in the DFT code. Learned potentials proposed the structures, r²SCAN+rVV10 converged them, and any other method is a single point on those. Energies have no zero-point terms. Each member has the fastest of its searched reactions, by transition-state theory at 250 °C and 10 Pa, so the sort can change along the series. A product can fall back until its by-product leaves, or until a further step uses it up, which is assumed to take a second. An H atom that splits off an arriving molecule on a metal is assumed not to return. The layer is one packing in a small periodic cell, on an ideal slab, and a missing molecule repeats in every cell. A real layer has a range of gaps, and boundaries and dirt, and can spread aside to make room. A co-reactant can also change it, as by hydrolysing a silane's remaining ligands. So these numbers don't say whether a real film grows. No barrier in a layer has been checked against a measurement. Forty cases on layers were searched again, from another seed and with twice the effort. In r²SCAN+rVV10, 76 bound states moved by 0.06 eV on average (5% of the binding), and three were lower by 0.2 to 0.9 eV. 126 reactions' tops moved by 0.15 eV (13% of their mean distance from the gas's level): 12 were lower by 0.2 to 1.3 eV, and 14 higher by 0.2 to 1.0. So the fastest rate at 250 °C moved over a hundredfold on 17 of 75 faces. Both searches share their potentials and their rules for sites, and can miss the same path. These are calculated steps on ideal slabs, and no forecast of whether or where a film grows, even where the methods agree. A rule that we built on such steps called 22 of 50 published cases of selective deposition rightly (44%), where always saying “no selectivity” gets 25."], "members": [{"member": "Cu₂O(100) with 5.6 bridging OH per nm² (a model of copper's native oxide)", "note": "[C₅H₇O₂]* + Ru(tmm)(CO)₃ → [C₅H₇O₂]Ru(tmm)(CO)₂* + CO, where the inhibitor's group is in square brackets.", "r²SCAN+rVV10": 1.77, "rev-vdW-DF2": 1.81, "optB88-vdW": 1.59, "HSE06-D3(BJ)": 1.81}, {"member": "a disordered RuO₂ layer on Ru(0001), with 3.8 OH per nm² (a model of ruthenium's native oxide)", "note": "[C₅H₇O₂]* + Ru(tmm)(CO)₃ → [C₅H₇O₂]Ru(tmm)(CO)₂* + CO, where the inhibitor's group is in square brackets.", "r²SCAN+rVV10": 0.63, "rev-vdW-DF2": 0.8, "optB88-vdW": 0.36}, {"member": "amorphous Al₂O₃ with 7.2 OH per nm²", "note": "[C₅H₇O₂]* + Ru(tmm)(CO)₃ → [C₅H₇O₂]Ru(tmm)(CO)₂* + CO, where the inhibitor's group is in square brackets.", "r²SCAN+rVV10": 1.29, "rev-vdW-DF2": 1.32, "optB88-vdW": 0.96, "HSE06-D3(BJ)": 1.33, "ωB97M-V": 1.11}, {"member": "amorphous HfO₂ with 6.7 OH per nm²", "note": "[C₅H₇O₂]* + Ru(tmm)(CO)₃ → [C₅H₇O₂]Ru(tmm)(CO)₂* + CO, where the inhibitor's group is in square brackets. Somewhere on its path other bonds changed too, or an inhibitor was pushed up.", "r²SCAN+rVV10": 1.82, "rev-vdW-DF2": 1.87, "optB88-vdW": 1.48, "HSE06-D3(BJ)": 1.72, "ωB97M-V": 1.55}, {"member": "amorphous Si₃N₄ with 4.3 NH₂ and 4.3 NH per nm²", "note": "[C₅H₇O₂]* + Ru(tmm)(CO)₃ → [C₅H₇O₂]Ru(tmm)(CO)₂* + CO, where the inhibitor's group is in square brackets. Its top is a constrained structure, and no saddle.", "r²SCAN+rVV10": 1.41, "rev-vdW-DF2": 1.43, "optB88-vdW": 1.21, "HSE06-D3(BJ)": 1.48, "ωB97M-V": 1.45}, {"member": "amorphous Ta₂O₅ with 4.7 OH per nm²", "note": "Ru(tmm)(CO)₃ → Ru(tmm)(CO)₂* + CO.", "rev-vdW-DF2": 1.38, "optB88-vdW": 1.03, "ωB97M-V": 1.06}, {"member": "amorphous TiO₂ with 4.1 OH per nm²", "note": "[C₅H₇O₂]* + Ru(tmm)(CO)₃ → [C₅H₇O₂]Ru(tmm)(CO)₂* + CO, where the inhibitor's group is in square brackets. Somewhere on its path other bonds changed too, or an inhibitor was pushed up.", "r²SCAN+rVV10": 1.06, "rev-vdW-DF2": 1.17, "optB88-vdW": 0.73, "HSE06-D3(BJ)": 0.92, "ωB97M-V": 0.8}, {"member": "bare C54-TiSi₂(001)", "note": "[C₅H₇O₂]* + Ru(tmm)(CO)₃ → [C₅H₇O₂]Ru(tmm)(CO)₂* + CO, where the inhibitor's group is in square brackets. Its top is a constrained structure, and no saddle.", "r²SCAN+rVV10": 2.17, "rev-vdW-DF2": 2.33, "optB88-vdW": 2.01}, {"member": "bare Co(0001)", "note": "Ru(tmm)(CO)₃ → Ru(tmm)(CO)₂* + CO*. Its top is a constrained structure, and no saddle. Somewhere on its path inhibitors have moved across the face, with no barrier calculated for that.", "rev-vdW-DF2": 1.48, "optB88-vdW": 0.89}, {"member": "bare Cu(111)", "note": "Ru(tmm)(CO)₃ → Ru(tmm)(CO)₂* + CO*. Its top is a constrained structure, and no saddle. Somewhere on its path inhibitors have moved across the face, with no barrier calculated for that.", "r²SCAN+rVV10": 0.27, "rev-vdW-DF2": 0.71, "optB88-vdW": 0.39}, {"member": "bare Mo(110)", "note": "[C₅H₇O₂]* + Ru(tmm)(CO)₃ → [C₅H₇O₂]Ru(tmm)(CO)₂* + CO, where the inhibitor's group is in square brackets.", "r²SCAN+rVV10": 2.49, "rev-vdW-DF2": 2.58, "optB88-vdW": 2.26}, {"member": "bare Pt(111)", "note": "[C₅H₇O₂]* + Ru(tmm)(CO)₃ → [C₅H₇O₂]Ru(tmm)(CO)₂* + CO, where the inhibitor's group is in square brackets.", "r²SCAN+rVV10": 1.17, "rev-vdW-DF2": 1.27, "optB88-vdW": 0.98}, {"member": "bare W(110)", "note": "Ru(tmm)(CO)₃ → C₇H₅O₃Ru* + H*, by C–H scission. Its top is a constrained structure, and no saddle.", "r²SCAN+rVV10": 2.21, "rev-vdW-DF2": 2.43, "optB88-vdW": 2.28}, {"member": "hydroxylated monoclinic ZrO₂(-111), with 4.5 bridging OH per nm²", "note": "O–H* + Ru(tmm)(CO)₃ → O–Ru(CO)₃(tmm·H)*. Its top is a constrained structure, and no saddle. Somewhere on its path inhibitors have moved across the face, with no barrier calculated for that. Somewhere on its path other bonds changed too, or an inhibitor was pushed up.", "r²SCAN+rVV10": 2.95, "rev-vdW-DF2": 3.17, "optB88-vdW": 2.84, "HSE06-D3(BJ)": 3.16, "ωB97M-V": 3.13}, {"member": "wurtzite CoO(0001) with 5.7 bridging OH per nm² (a model of cobalt's native oxide)", "note": "O–H* + Ru(tmm)(CO)₃ → O–Ru(CO)₃(tmm·H)*, where the product has changes beyond this equation (1 C–O bond formed with the face's O). Its top is a constrained structure, and no saddle. Somewhere on its path other bonds changed too, or an inhibitor was pushed up. On the cobalt oxide, rev-vdW-DF2 and optB88-vdW nearly close the slab's gap (to 0.1 and 0.2 eV, against 0.9 in r²SCAN+rVV10 and 2.6 in HSE06-D3(BJ)), so their values there deserve less trust. For two layers' loss by heat they put the products 0.4 to 1.1 eV (18 to 36%) below r²SCAN+rVV10's, where HSE06-D3(BJ) put them 0.3 eV above.", "rev-vdW-DF2": 2.07, "optB88-vdW": 1.83, "HSE06-D3(BJ)": 1.98}]}, {"quantity": "the whole precursor's adsorption energy on the layer with one molecule missing, in eV", "methods_and_checks": ["Plane-wave PAW DFT on slabs in the DFT code. Learned potentials proposed the structures, r²SCAN+rVV10 converged them, and any other method is a single point on those. Energies have no zero-point terms. Each member has the fastest of its searched reactions, by transition-state theory at 250 °C and 10 Pa, so the sort can change along the series. A product can fall back until its by-product leaves, or until a further step uses it up, which is assumed to take a second. An H atom that splits off an arriving molecule on a metal is assumed not to return. The layer is one packing in a small periodic cell, on an ideal slab, and a missing molecule repeats in every cell. A real layer has a range of gaps, and boundaries and dirt, and can spread aside to make room. A co-reactant can also change it, as by hydrolysing a silane's remaining ligands. So these numbers don't say whether a real film grows. No barrier in a layer has been checked against a measurement. Forty cases on layers were searched again, from another seed and with twice the effort. In r²SCAN+rVV10, 76 bound states moved by 0.06 eV on average (5% of the binding), and three were lower by 0.2 to 0.9 eV. 126 reactions' tops moved by 0.15 eV (13% of their mean distance from the gas's level): 12 were lower by 0.2 to 1.3 eV, and 14 higher by 0.2 to 1.0. So the fastest rate at 250 °C moved over a hundredfold on 17 of 75 faces. Both searches share their potentials and their rules for sites, and can miss the same path. These are calculated steps on ideal slabs, and no forecast of whether or where a film grows, even where the methods agree. A rule that we built on such steps called 22 of 50 published cases of selective deposition rightly (44%), where always saying “no selectivity” gets 25."], "members": [{"member": "Cu₂O(100) with 5.6 bridging OH per nm² (a model of copper's native oxide)", "r²SCAN+rVV10": -0.64, "rev-vdW-DF2": -0.52, "optB88-vdW": -0.8, "HSE06-D3(BJ)": -0.71}, {"member": "a disordered RuO₂ layer on Ru(0001), with 3.8 OH per nm² (a model of ruthenium's native oxide)", "r²SCAN+rVV10": -0.89, "rev-vdW-DF2": -0.79, "optB88-vdW": -1.05}, {"member": "amorphous Al₂O₃ with 7.2 OH per nm²", "r²SCAN+rVV10": -0.46, "rev-vdW-DF2": -0.36, "optB88-vdW": -0.61, "HSE06-D3(BJ)": -0.47, "ωB97M-V": -0.52}, {"member": "amorphous HfO₂ with 6.7 OH per nm²", "r²SCAN+rVV10": -0.52, "rev-vdW-DF2": -0.42, "optB88-vdW": -0.66, "HSE06-D3(BJ)": -0.56, "ωB97M-V": -0.58}, {"member": "amorphous Si₃N₄ with 4.3 NH₂ and 4.3 NH per nm²", "r²SCAN+rVV10": -0.66, "rev-vdW-DF2": -0.58, "optB88-vdW": -0.9, "HSE06-D3(BJ)": -0.58, "ωB97M-V": -0.71}, {"member": "amorphous Ta₂O₅ with 4.7 OH per nm²", "r²SCAN+rVV10": -0.87, "rev-vdW-DF2": -0.78, "optB88-vdW": -1.08, "HSE06-D3(BJ)": -0.95, "ωB97M-V": -0.88}, {"member": "amorphous TiO₂ with 4.1 OH per nm²", "r²SCAN+rVV10": -0.79, "rev-vdW-DF2": -0.62, "optB88-vdW": -0.97, "HSE06-D3(BJ)": -0.88, "ωB97M-V": -0.85}, {"member": "bare C54-TiSi₂(001)", "r²SCAN+rVV10": -1.55, "rev-vdW-DF2": -1.4, "optB88-vdW": -1.51}, {"member": "bare Co(0001)", "r²SCAN+rVV10": -2.04, "rev-vdW-DF2": -2.09, "optB88-vdW": -2.3}, {"member": "bare Cu(111)", "r²SCAN+rVV10": -1.08, "rev-vdW-DF2": -0.47, "optB88-vdW": -0.58}, {"member": "bare Mo(110)", "note": "It binds more strongly beyond a barrier to its entry.", "r²SCAN+rVV10": -0.59, "rev-vdW-DF2": -0.4, "optB88-vdW": -0.65}, {"member": "bare Pt(111)", "r²SCAN+rVV10": -2.78, "rev-vdW-DF2": -2.05, "optB88-vdW": -2.08}, {"member": "bare W(110)", "r²SCAN+rVV10": -4.81, "rev-vdW-DF2": -4.27, "optB88-vdW": -4.03}, {"member": "hydroxylated monoclinic ZrO₂(-111), with 4.5 bridging OH per nm²", "r²SCAN+rVV10": -0.6, "rev-vdW-DF2": -0.49, "optB88-vdW": -0.76, "HSE06-D3(BJ)": -0.67}, {"member": "wurtzite CoO(0001) with 5.7 bridging OH per nm² (a model of cobalt's native oxide)", "note": "On the cobalt oxide, rev-vdW-DF2 and optB88-vdW nearly close the slab's gap (to 0.1 and 0.2 eV, against 0.9 in r²SCAN+rVV10 and 2.6 in HSE06-D3(BJ)), so their values there deserve less trust. For two layers' loss by heat they put the products 0.4 to 1.1 eV (18 to 36%) below r²SCAN+rVV10's, where HSE06-D3(BJ) put them 0.3 eV above.", "r²SCAN+rVV10": -0.7, "rev-vdW-DF2": -0.48, "optB88-vdW": -0.79, "HSE06-D3(BJ)": -0.66}]}, {"quantity": "the energy of the fastest reaction's top on the layer with one molecule missing, from the reactants, in eV", "methods_and_checks": ["Plane-wave PAW DFT on slabs in the DFT code. Learned potentials proposed the structures, r²SCAN+rVV10 converged them, and any other method is a single point on those. Energies have no zero-point terms. Each member has the fastest of its searched reactions, by transition-state theory at 250 °C and 10 Pa, so the sort can change along the series. A product can fall back until its by-product leaves, or until a further step uses it up, which is assumed to take a second. An H atom that splits off an arriving molecule on a metal is assumed not to return. The layer is one packing in a small periodic cell, on an ideal slab, and a missing molecule repeats in every cell. A real layer has a range of gaps, and boundaries and dirt, and can spread aside to make room. A co-reactant can also change it, as by hydrolysing a silane's remaining ligands. So these numbers don't say whether a real film grows. No barrier in a layer has been checked against a measurement. Forty cases on layers were searched again, from another seed and with twice the effort. In r²SCAN+rVV10, 76 bound states moved by 0.06 eV on average (5% of the binding), and three were lower by 0.2 to 0.9 eV. 126 reactions' tops moved by 0.15 eV (13% of their mean distance from the gas's level): 12 were lower by 0.2 to 1.3 eV, and 14 higher by 0.2 to 1.0. So the fastest rate at 250 °C moved over a hundredfold on 17 of 75 faces. Both searches share their potentials and their rules for sites, and can miss the same path. These are calculated steps on ideal slabs, and no forecast of whether or where a film grows, even where the methods agree. A rule that we built on such steps called 22 of 50 published cases of selective deposition rightly (44%), where always saying “no selectivity” gets 25."], "members": [{"member": "Cu₂O(100) with 5.6 bridging OH per nm² (a model of copper's native oxide)", "note": "Ru(tmm)(CO)₃ → Ru(tmm)(CO)₂* + CO. Its top is a constrained structure, and no saddle.", "r²SCAN+rVV10": 0.83, "rev-vdW-DF2": 1.34, "optB88-vdW": 0.93, "HSE06-D3(BJ)": 1.47}, {"member": "a disordered RuO₂ layer on Ru(0001), with 3.8 OH per nm² (a model of ruthenium's native oxide)", "note": "Ru(tmm)(CO)₃ → Ru(tmm)(CO)₂* + CO, where the product has changes beyond this equation (1 C–O bond formed with the face's O). Somewhere on its path other bonds changed too, or an inhibitor was pushed up.", "r²SCAN+rVV10": 0.61, "rev-vdW-DF2": 0.67, "optB88-vdW": 0.35}, {"member": "amorphous Al₂O₃ with 7.2 OH per nm²", "note": "[C₅H₇O₂]* + Ru(tmm)(CO)₃ → [C₅H₇O₂]Ru(tmm)(CO)₂* + CO, where the inhibitor's group is in square brackets. Somewhere on its path other bonds changed too, or an inhibitor was pushed up.", "r²SCAN+rVV10": 1.49, "rev-vdW-DF2": 1.51, "optB88-vdW": 1.23, "HSE06-D3(BJ)": 1.47, "ωB97M-V": 1.3}, {"member": "amorphous HfO₂ with 6.7 OH per nm²", "note": "[C₅H₇O₂]* + Ru(tmm)(CO)₃ → [C₅H₇O₂]Ru(tmm)(CO)₂* + CO, where the inhibitor's group is in square brackets. Somewhere on its path other bonds changed too, or an inhibitor was pushed up.", "r²SCAN+rVV10": 1.64, "rev-vdW-DF2": 1.88, "optB88-vdW": 1.41, "HSE06-D3(BJ)": 1.69, "ωB97M-V": 1.48}, {"member": "amorphous Si₃N₄ with 4.3 NH₂ and 4.3 NH per nm²", "note": "[C₅H₇O₂]* + Ru(tmm)(CO)₃ → [C₅H₇O₂]Ru(tmm)(CO)₂* + CO, where the inhibitor's group is in square brackets.", "r²SCAN+rVV10": 1.19, "rev-vdW-DF2": 1.25, "optB88-vdW": 1.02, "HSE06-D3(BJ)": 1.27, "ωB97M-V": 1.1}, {"member": "amorphous Ta₂O₅ with 4.7 OH per nm²", "note": "Ru(tmm)(CO)₃ → Ru(tmm)(CO)₂* + CO.", "r²SCAN+rVV10": 0.79, "rev-vdW-DF2": 0.9, "optB88-vdW": 0.49, "HSE06-D3(BJ)": 0.71, "ωB97M-V": 0.58}, {"member": "amorphous TiO₂ with 4.1 OH per nm²", "note": "O–H* + Ru(tmm)(CO)₃ → O–Ru(CO)₃(tmm·H)*.", "r²SCAN+rVV10": 0.38, "rev-vdW-DF2": 0.47, "optB88-vdW": 0.15, "HSE06-D3(BJ)": 0.25, "ωB97M-V": 0.28}, {"member": "bare C54-TiSi₂(001)", "note": "Ru(tmm)(CO)₃ → Ru(tmm)(CO)₂* + CO*. Its top is a constrained structure, and no saddle. Somewhere on its path inhibitors have moved across the face, with no barrier calculated for that. Somewhere on its path other bonds changed too, or an inhibitor was pushed up.", "r²SCAN+rVV10": -1.47, "rev-vdW-DF2": -1.33, "optB88-vdW": -1.38}, {"member": "bare Co(0001)", "note": "Ru(tmm)(CO)₃ → C₇H₅O₃Ru* + H*, by C–H scission. Somewhere on its path inhibitors have moved across the face, with no barrier calculated for that.", "r²SCAN+rVV10": -1.37, "rev-vdW-DF2": -1.34, "optB88-vdW": -1.37}, {"member": "bare Cu(111)", "note": "Ru(tmm)(CO)₃ → Ru(tmm)(CO)₂* + CO*. Somewhere on its path inhibitors have moved across the face, with no barrier calculated for that.", "r²SCAN+rVV10": -0.61, "rev-vdW-DF2": 0.04, "optB88-vdW": -0.05}, {"member": "bare Mo(110)", "note": "Ru(tmm)(CO)₃ → C₇H₅O₃Ru* + H*, by C–H scission.", "rev-vdW-DF2": 0.42, "optB88-vdW": 0.34}, {"member": "bare Pt(111)", "note": "Ru(tmm)(CO)₃ → Ru(tmm)(CO)₂* + CO*.", "r²SCAN+rVV10": -2.59, "rev-vdW-DF2": -1.83, "optB88-vdW": -1.85}, {"member": "bare W(110)", "note": "Ru(tmm)(CO)₃ → C₇H₅O₃Ru* + H*, by C–H scission.", "r²SCAN+rVV10": -4.48, "rev-vdW-DF2": -3.91, "optB88-vdW": -3.58}, {"member": "hydroxylated monoclinic ZrO₂(-111), with 4.5 bridging OH per nm²", "note": "Ru(tmm)(CO)₃ → Ru(tmm)(CO)₂* + CO.", "r²SCAN+rVV10": 1.33, "rev-vdW-DF2": 1.61, "optB88-vdW": 1.11, "HSE06-D3(BJ)": 1.37, "ωB97M-V": 1.28}, {"member": "wurtzite CoO(0001) with 5.7 bridging OH per nm² (a model of cobalt's native oxide)", "note": "Ru(tmm)(CO)₃ → C₇H₅O₃Ru* + H*, by C–H scission, and then H₂O leaves to the gas. Somewhere on its path other bonds changed too, or an inhibitor was pushed up. On the cobalt oxide, rev-vdW-DF2 and optB88-vdW nearly close the slab's gap (to 0.1 and 0.2 eV, against 0.9 in r²SCAN+rVV10 and 2.6 in HSE06-D3(BJ)), so their values there deserve less trust. For two layers' loss by heat they put the products 0.4 to 1.1 eV (18 to 36%) below r²SCAN+rVV10's, where HSE06-D3(BJ) put them 0.3 eV above.", "r²SCAN+rVV10": 0.09, "rev-vdW-DF2": 0.2, "optB88-vdW": -0.05, "HSE06-D3(BJ)": 0.19}]}]}